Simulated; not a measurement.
{"series": "Wet etching by NH₂O⁻, with 3 further water molecules: Ge–GeH₃, with H or OH on the centre", "what_changes": "the number of OH groups on the centre", "about": "These values are gathered from the members' own records, and the series may have further members that aren't given here. A pair of members is compared in the methods that have both. The methods disagree on it if two put it in opposite orders, each by more than any stated margin, and it's otherwise too close to tell if one is within that margin. Signs are counted likewise. A percentage is null where the mean size is within the margin. Agreement between methods doesn't show that they're right.", "quantities": [{"quantity": "the free-energy barrier at 25 °C, in kJ/mol, as the largest rise from the separate reactants, their complex or an intermediate", "methods_and_checks": ["Each cluster is a free molecule, whose name gives the bond that breaks after a dash, or as atoms 1 and 2 of its SMILES, and one step's rate isn't a film's etch rate. The functionals' values are def2-TZVPD single points by PySCF 2.15.1, in SMD water unless another continuum is named, on B3LYP-D4's structures, which a learned potential proposed, and with B3LYP-D4's vibrations. Any CCSD(T) is Psi4 1.11's DLPNO, with MP2's correction to the basis limit and ωB97M-V's solvation. The separate reactants are the cluster alone, and the etchant with its waters, each at 1 mol/L but for water, which is pure. Every method's barrier is along the path whose top is the lowest found by ωB97M-V, though it may start from a minimum beside that path, and every method's highest free energy is on that same path, which needn't be the lowest by the other methods. These calculations missed their check against measurements. ωB97M-V's barriers are 13 kJ/mol (17%) off on average for molecules in water, and order 49 of 53 clearly different pairs rightly, but its differences are about as far off as the measured ones are large. Against films' etch rates it's 27 kJ/mol (30%) off for Si, Ge and their compounds, and 44 (54%) too low for metals' oxides. It orders only 24 of 35 clear pairs of films rightly, and wrongly makes nitride faster than silica in dilute HF, and Ge slower than Si in H₂O₂."], "members": [{"member": "GeH₃–GeH₃", "note": "Direct. Its record lists a doubt.", "ωB97M-V": 122.1, "PBE0-D3(BJ)": 125.5, "r²SCAN-D4": 113.7, "LC-ωPBE-D3(BJ)": 134.8, "ωB97M-V in C-PCM": 109.6}, {"member": "GeH₂(OH)–GeH₃", "note": "Associative.", "ωB97M-V": 83.8, "PBE0-D3(BJ)": 82.7, "r²SCAN-D4": 71.3, "LC-ωPBE-D3(BJ)": 94.9, "ωB97M-V in C-PCM": 70.5}, {"member": "GeH(OH)₂–GeH₃", "note": "Associative.", "ωB97M-V": 77.7, "PBE0-D3(BJ)": 77.7, "r²SCAN-D4": 71.8, "LC-ωPBE-D3(BJ)": 94.1, "ωB97M-V in C-PCM": 61.9}, {"member": "Ge(OH)₃–GeH₃", "note": "Associative.", "ωB97M-V": 87.1, "PBE0-D3(BJ)": 85.3, "r²SCAN-D4": 81.3, "LC-ωPBE-D3(BJ)": 100.0, "ωB97M-V in C-PCM": 74.3}], "agreement": {"margin": 4.0, "all methods": {"on_each_member's_sign": {"agree": 4, "disagree": 0}, "on_each_pair's_order": {"agree": 4, "disagree": 0, "too_close_to_tell": 2}}, "PBE0-D3(BJ) against ωB97M-V": {"on_each_member's_sign": {"agree": 4, "disagree": 0}, "on_each_pair's_order": {"agree": 5, "disagree": 0, "too_close_to_tell": 1}, "mean_difference": 0.125, "mean_absolute_difference_as_percent_of_the_mean_size": 1.7, "mean_absolute_difference_in_changes_between_members_as_percent_of_their_mean_size": 12.2}, "r²SCAN-D4 against ωB97M-V": {"on_each_member's_sign": {"agree": 4, "disagree": 0}, "on_each_pair's_order": {"agree": 4, "disagree": 0, "too_close_to_tell": 2}, "mean_difference": -8.15, "mean_absolute_difference_as_percent_of_the_mean_size": 8.8, "mean_absolute_difference_in_changes_between_members_as_percent_of_their_mean_size": 16.6}, "LC-ωPBE-D3(BJ) against ωB97M-V": {"on_each_member's_sign": {"agree": 4, "disagree": 0}, "on_each_pair's_order": {"agree": 4, "disagree": 0, "too_close_to_tell": 2}, "mean_difference": 13.3, "mean_absolute_difference_as_percent_of_the_mean_size": 14.3, "mean_absolute_difference_in_changes_between_members_as_percent_of_their_mean_size": 11.8}, "ωB97M-V in C-PCM against ωB97M-V": {"on_each_member's_sign": {"agree": 4, "disagree": 0}, "on_each_pair's_order": {"agree": 5, "disagree": 0, "too_close_to_tell": 1}, "mean_difference": -13.6, "mean_absolute_difference_as_percent_of_the_mean_size": 14.7, "mean_absolute_difference_in_changes_between_members_as_percent_of_their_mean_size": 7.6}}}, {"quantity": "the path's highest free energy above the separate reactants at 25 °C, in kJ/mol", "methods_and_checks": ["Each cluster is a free molecule, whose name gives the bond that breaks after a dash, or as atoms 1 and 2 of its SMILES, and one step's rate isn't a film's etch rate. The functionals' values are def2-TZVPD single points by PySCF 2.15.1, in SMD water unless another continuum is named, on B3LYP-D4's structures, which a learned potential proposed, and with B3LYP-D4's vibrations. Any CCSD(T) is Psi4 1.11's DLPNO, with MP2's correction to the basis limit and ωB97M-V's solvation. The separate reactants are the cluster alone, and the etchant with its waters, each at 1 mol/L but for water, which is pure. Every method's barrier is along the path whose top is the lowest found by ωB97M-V, though it may start from a minimum beside that path, and every method's highest free energy is on that same path, which needn't be the lowest by the other methods. These calculations missed their check against measurements. ωB97M-V's barriers are 13 kJ/mol (17%) off on average for molecules in water, and order 49 of 53 clearly different pairs rightly, but its differences are about as far off as the measured ones are large. Against films' etch rates it's 27 kJ/mol (30%) off for Si, Ge and their compounds, and 44 (54%) too low for metals' oxides. It orders only 24 of 35 clear pairs of films rightly, and wrongly makes nitride faster than silica in dilute HF, and Ge slower than Si in H₂O₂."], "members": [{"member": "GeH₃–GeH₃", "ωB97M-V": 122.1, "PBE0-D3(BJ)": 125.5, "r²SCAN-D4": 113.7, "LC-ωPBE-D3(BJ)": 134.8, "ωB97M-V in C-PCM": 109.6}, {"member": "GeH₂(OH)–GeH₃", "ωB97M-V": 83.8, "PBE0-D3(BJ)": 82.7, "r²SCAN-D4": 71.3, "LC-ωPBE-D3(BJ)": 94.9, "ωB97M-V in C-PCM": 70.5}, {"member": "GeH(OH)₂–GeH₃", "ωB97M-V": 77.7, "PBE0-D3(BJ)": 77.7, "r²SCAN-D4": 71.8, "LC-ωPBE-D3(BJ)": 94.1, "ωB97M-V in C-PCM": 60.5}, {"member": "Ge(OH)₃–GeH₃", "ωB97M-V": 87.1, "PBE0-D3(BJ)": 81.6, "r²SCAN-D4": 76.5, "LC-ωPBE-D3(BJ)": 100.0, "ωB97M-V in C-PCM": 64.0}], "agreement": {"margin": 4.0, "all methods": {"on_each_member's_sign": {"agree": 4, "disagree": 0}, "on_each_pair's_order": {"agree": 3, "disagree": 1, "too_close_to_tell": 2}}, "PBE0-D3(BJ) against ωB97M-V": {"on_each_member's_sign": {"agree": 4, "disagree": 0}, "on_each_pair's_order": {"agree": 4, "disagree": 0, "too_close_to_tell": 2}, "mean_difference": -0.8, "mean_absolute_difference_as_percent_of_the_mean_size": 2.7, "mean_absolute_difference_in_changes_between_members_as_percent_of_their_mean_size": 20.4}, "r²SCAN-D4 against ωB97M-V": {"on_each_member's_sign": {"agree": 4, "disagree": 0}, "on_each_pair's_order": {"agree": 4, "disagree": 0, "too_close_to_tell": 2}, "mean_difference": -9.35, "mean_absolute_difference_as_percent_of_the_mean_size": 10.1, "mean_absolute_difference_in_changes_between_members_as_percent_of_their_mean_size": 16.1}, "LC-ωPBE-D3(BJ) against ωB97M-V": {"on_each_member's_sign": {"agree": 4, "disagree": 0}, "on_each_pair's_order": {"agree": 4, "disagree": 0, "too_close_to_tell": 2}, "mean_difference": 13.3, "mean_absolute_difference_as_percent_of_the_mean_size": 14.3, "mean_absolute_difference_in_changes_between_members_as_percent_of_their_mean_size": 11.8}, "ωB97M-V in C-PCM against ωB97M-V": {"on_each_member's_sign": {"agree": 4, "disagree": 0}, "on_each_pair's_order": {"agree": 4, "disagree": 0, "too_close_to_tell": 2}, "mean_difference": -16.5, "mean_absolute_difference_as_percent_of_the_mean_size": 17.8, "mean_absolute_difference_in_changes_between_members_as_percent_of_their_mean_size": 26.2}}}]}